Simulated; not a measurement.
{"material": "Cmcm InBr(010) on P4/nmm SrTiN₂(001)", "family": "junctions of semiconductors and insulators", "design": {"substrate": "SrTiN2", "film": "InBr", "fit": 1}, "method": "One abrupt interface between two stoichiometric slabs in vacuum, at 0 K, with the film strained to the substrate. Indices are on the axes of each space group's standard setting. Each crystal was relaxed beforehand in r²SCAN+rVV10 in VASP. The learned potential PET-MAD ranked its faces and endings, and with D3 chose the arrangement, and but for magnetic metals and some other magnets set the film's thinning and inner displacements and each slab's far face, which DFT holds as they are. r²SCAN+rVV10 in our DFT code (PAW, 480 eV, dipole correction) relaxed up to 6 Å on each side of the interface, and the same atoms of each slab alone, for up to three pairs of endings. The values are those of the pair with the highest work of separation less the cost of its two cuts, which is the potential's less what the bare slabs gain in DFT. Band edges are those of the unstrained bulk crystals in HSE06, plus any spin–orbit shift from r²SCAN in VASP, lined up by the atoms' potentials in each slab's middle, and followed to the interface along any field there.", "check_against_measurements": {"summary": "The valence offsets were compared with published measurements on 103 pairs, whatever face was measured, and the conduction offsets on 40, many of them derived from measured gaps. They were 0.91 and 0.93 eV off (root mean square). Half of the valence offsets were within 0.38 eV, but 19 missed by over 1 eV, and the worst by 3.9 eV. Sorted afterwards, those with a face that is said to be made neutral by a partly filled plane, or with a warning of a field, did no better than predicting no change, and those with a gap of over 6 eV were about 1.2 eV off. The work and the dipole are unchecked. About a fifth of the library was added after this comparison: most of its magnets, ordered alloys and semimetals, every crystal of over 24 atoms, and those with Pr, Nd or a noble gas.", "properties": {"valence offset": {"bar": "missed, with a mean error in a change of 0.92 eV, against a bar of 0.35 and 1.76 for predicting no change", "least_change_taken_as_resolved": "0.95 eV"}, "conduction offset": {"bar": "missed, with a mean error in a change of 0.70 eV, against a bar of 0.35 and 1.42 for predicting no change", "least_change_taken_as_resolved": "0.95 eV"}}}, "known_limit": "Our DFT code often warns that a k-mesh, which is shifted off Γ, lacks the crystal's symmetry. For 107 bulk crystals with that warning, the HSE06 gaps were within 0.1 eV of VASP's. Its effect on the slabs is untested.", "warnings": ["Nothing tests how far the two crystals would react in time, or whether this interface could be grown. Other faces, endings or oxygen contents can give very different values."], "substrate": {"formula": "SrTiN2", "space_group": "P4/nmm", "lattice_lengths_A": [3.877, 3.877, 7.692], "face": "(001)", "cells_in_the_ending": 1, "outer_planes_before_relaxing": "SrN, Ti at 1.9 Å, N₂ at 2.6 Å", "on_the_relaxed_bare_face": "each element's outermost atom lies at a depth of 0.0 Å for Sr, 0.1 Å for N and 1.9 Å for Ti", "hse06_gap_eV": 1.92, "r2scan_rvv10_gap_without_spin_orbit_coupling_eV": 1.15, "spin_orbit_coupling_included": true, "bare_ionisation_energy_eV": 3.2, "bare_electron_affinity_eV": 1.29}, "film": {"formula": "InBr", "space_group": "Cmcm", "lattice_lengths_A": [4.499, 12.216, 4.54], "face": "(010)", "cells_in_the_ending": 1, "outer_planes_before_relaxing": "In, Br at 0.6 Å, Br at 3.0 Å", "on_the_relaxed_bare_face": "each element's outermost atom lies at a depth of 0.0 Å for In and 0.8 Å for Br", "note": "The lattice lengths are the unstrained crystal's, and the bare levels the strained film's.", "hse06_gap_eV": 1.31, "r2scan_rvv10_gap_without_spin_orbit_coupling_eV": 1.1, "spin_orbit_coupling_included": true, "bare_ionisation_energy_eV": 4.38, "bare_electron_affinity_eV": 3.08}, "fit": "4 cells of InBr(010) on 5 of SrTiN₂(001), with [001] along [120], in 75.2 Å² and 184 atoms; the film is strained by −3.7% and −4.5% in the plane and +3.9% along its normal", "values": {"valence_offset_eV": -0.28, "conduction_offset_eV": -0.89, "work_of_separation_J_per_m2": 0.49, "shortest_distance_across_A": 2.27, "interface_dipole_eV": 0.91, "alignment": "staggered (type II), with the lower conduction edge in InBr and the higher valence edge in SrTiN₂"}, "standard_errors": {}, "definitions": {"valence_offset_eV": "The film's valence edge less the substrate's.", "conduction_offset_eV": "The film's conduction edge less the substrate's.", "work_of_separation_J_per_m2": "The energy to part the interface into two relaxed slabs, with the film still strained.", "shortest_distance_across_A": "The shortest distance between an atom of the substrate and one of the film.", "interface_dipole_eV": "How far joining raises the film's levels against the substrate's, from where a common vacuum level puts them."}, "search": ["the learned potential PET-MAD, with D3's dispersion, relaxed 32 placings, and has a work of separation of 0.51 J/m² for this one", "SrTiN₂ ends, before relaxing and in one cell of its face, in SrN, Ti at 1.9 Å, N₂ at 2.6 Å", "InBr ends, before relaxing and in one cell of its face, in In, Br at 0.6 Å, Br at 3.0 Å"], "other_endings": [], "bonding": "shortest distance across 2.27 Å (In–N, the film's atom first); contacts within 1.17 times their covalent radii and 0.7 Å of both atoms' shortest: In–N 1.3 per nm² at 2.27 Å, Br–Sr 2.7 per nm² at 3.27–3.48 Å, In–Sr 6.7 per nm² at 3.38–3.77 Å", "structure": {"cell_A": [[3.877, 7.754, 0.0], [-7.754, 3.877, 0.0], [0.0, 0.0, 60.48]], "symbols": "Sr N Ti N N Ti N Sr Sr N Ti N N Ti N Sr Sr N Ti N N Ti N Sr Sr N Ti N N Ti N Sr Sr N Ti N N Ti N Sr Sr N Ti N N Ti N Sr Sr N Ti N N Ti N Sr Sr N Ti N N Ti N Sr Sr N Ti N N Ti N Sr Sr N Ti N N Ti N Sr Sr N Ti N N Ti N Sr Sr N Ti N N Ti N Sr Sr N Ti N N Ti N Sr Sr N Ti N N Ti N Sr Sr N Ti N N Ti N Sr In Br Br In In Br Br In In Br Br In In Br Br In In Br Br In In Br Br In In Br Br In In Br Br In In Br Br In In Br Br In In Br Br In In Br Br In In Br Br In In Br Br In In Br Br In In Br Br In", "substrate_atoms": 120, "positions_from_the_learned_potential_A": [[-3.87, 5.82, 6.94], [-1.93, 3.88, 7.09], [-1.94, 3.88, 8.91], [-3.88, 3.88, 9.57], [-1.94, 5.82, 9.57], [-3.88, 5.82, 10.23], [-3.88, 5.82, 12.05], [-1.94, 3.88, 12.16], [-3.88, 5.82, 14.65], [-1.94, 3.88, 14.76], [-1.94, 3.88, 16.59], [-3.88, 3.88, 17.25], [-1.94, 5.82, 17.25], [-3.88, 5.82, 17.92], [-3.88, 5.82, 19.75], [-1.94, 3.88, 19.85], [-3.88, 5.82, 22.34], [-1.94, 3.88, 22.45], [-1.93, 3.88, 24.28], [-3.87, 3.88, 24.89], [-1.94, 5.81, 24.92], [-3.89, 5.81, 25.59], [-3.86, 5.83, 27.38], [-1.99, 3.95, 27.6], [-3.87, 9.7, 6.94], [-1.93, 7.75, 7.09], [-1.94, 7.76, 8.91], [-3.88, 7.76, 9.57], [-1.94, 9.7, 9.57], [-3.88, 9.69, 10.23], [-3.88, 9.69, 12.05], [-1.94, 7.75, 12.16], [-3.88, 9.69, 14.65], [-1.94, 7.75, 14.76], [-1.94, 7.75, 16.59], [-3.88, 7.75, 17.25], [-1.94, 9.69, 17.25], [-3.88, 9.69, 17.92], [-3.88, 9.69, 19.75], [-1.94, 7.75, 19.85], [-3.88, 9.69, 22.34], [-1.94, 7.75, 22.45], [-1.94, 7.76, 24.27], [-3.89, 7.75, 24.92], [-1.94, 9.7, 24.89], [-3.87, 9.71, 25.57], [-3.85, 9.68, 27.36], [-1.94, 7.73, 27.6], [0.01, 1.94, 6.94], [-5.81, 3.88, 7.09], [-5.81, 3.88, 8.91], [-0.0, 0.0, 9.57], [-5.82, 5.82, 9.57], [-0.0, 1.94, 10.23], [-0.0, 1.94, 12.05], [-5.82, 3.88, 12.16], [-0.0, 1.94, 14.65], [-5.82, 3.88, 14.76], [-5.82, 3.88, 16.59], [0.0, 0.0, 17.25], [-5.82, 5.82, 17.25], [-0.0, 1.94, 17.92], [-0.0, 1.94, 19.75], [-5.82, 3.88, 19.85], [-0.0, 1.94, 22.34], [-5.82, 3.88, 22.45], [-5.82, 3.88, 24.28], [-0.0, 0.03, 24.92], [-5.84, 5.82, 24.95], [0.0, 1.93, 25.66], [-0.02, 1.87, 27.53], [-5.81, 3.76, 27.72], [0.01, 5.82, 6.94], [-5.81, 7.75, 7.09], [-5.81, 7.76, 8.91], [-0.0, 3.88, 9.57], [1.93, 5.82, 9.57], [-0.0, 5.82, 10.23], [-0.0, 5.82, 12.05], [1.94, 3.88, 12.16], [-0.0, 5.82, 14.65], [1.94, 3.88, 14.76], [1.94, 3.88, 16.59], [-0.0, 3.88, 17.25], [1.94, 5.82, 17.25], [-0.0, 5.82, 17.92], [-0.0, 5.82, 19.75], [1.94, 3.88, 19.85], [-0.0, 5.82, 22.34], [1.94, 3.88, 22.45], [1.94, 3.88, 24.28], [0.0, 3.86, 24.98], [1.94, 5.82, 24.9], [0.01, 5.83, 25.59], [-0.0, 5.85, 27.38], [-5.69, 7.85, 27.58], [-3.87, 1.94, 6.94], [1.94, 7.75, 7.09], [1.94, 7.76, 8.91], [-0.0, 7.76, 9.57], [-1.94, 1.94, 9.57], [-3.88, 1.94, 10.23], [-0.0, 9.69, 12.05], [1.94, 7.75, 12.16], [-0.0, 9.69, 14.65], [1.94, 7.75, 14.76], [1.94, 7.75, 16.59], [-0.0, 7.75, 17.25], [-1.94, 1.94, 17.25], [-0.0, 9.69, 17.92], [-0.0, 9.69, 19.75], [1.94, 7.75, 19.85], [-0.0, 9.69, 22.34], [1.94, 7.75, 22.45], [1.94, 7.76, 24.28], [-0.0, 7.76, 24.89], [-1.92, 1.94, 24.96], [-3.88, 1.94, 25.58], [-0.02, 9.7, 27.37], [1.86, 7.79, 27.74], [-2.52, 6.38, 53.54], [-5.42, 5.42, 52.76], [1.37, 4.45, 50.48], [-5.41, 5.41, 49.72], [-4.45, 7.35, 47.13], [0.4, 2.51, 46.41], [-4.45, 7.36, 44.07], [0.4, 2.51, 43.35], [-2.51, 6.38, 40.79], [-5.42, 5.42, 40.06], [1.37, 4.45, 37.72], [-5.42, 5.41, 37.0], [-4.46, 7.28, 34.38], [0.42, 2.64, 33.61], [-4.27, 7.15, 31.35], [0.21, 2.44, 29.8], [-4.45, 2.5, 53.54], [-3.48, 9.29, 52.76], [-0.57, 0.57, 50.48], [-3.48, 9.29, 49.72], [-6.39, 3.48, 47.13], [2.34, 6.39, 46.41], [-6.39, 3.48, 44.07], [2.34, 6.38, 43.35], [-4.45, 2.51, 40.79], [-3.48, 9.29, 40.06], [-0.57, 0.57, 37.72], [-3.48, 9.29, 37.0], [-6.49, 3.6, 34.51], [2.33, 6.25, 33.55], [-6.59, 3.75, 30.81], [2.05, 5.85, 30.66], [1.36, 4.44, 53.54], [-1.54, 3.48, 52.76], [-2.51, 6.39, 50.48], [-1.54, 3.47, 49.72], [-0.58, 5.41, 47.13], [-3.48, 4.45, 46.41], [-0.57, 5.42, 44.07], [-3.48, 4.44, 43.35], [1.36, 4.44, 40.79], [-1.54, 3.48, 40.06], [-2.51, 6.39, 37.72], [-1.54, 3.48, 37.0], [-0.6, 5.38, 34.4], [-3.57, 4.21, 33.61], [-0.81, 5.62, 31.46], [-3.54, 4.42, 30.67], [-0.58, 0.56, 53.54], [0.39, 7.35, 52.76], [-4.45, 2.51, 50.48], [0.4, 7.35, 49.72], [-2.51, 1.54, 47.13], [-1.54, 8.32, 46.41], [-2.51, 1.54, 44.07], [-1.54, 8.32, 43.35], [-0.58, 0.57, 40.79], [0.4, 7.36, 40.06], [-4.45, 2.51, 37.72], [0.4, 7.35, 37.0], [-2.35, 1.51, 34.47], [-1.48, 8.58, 33.7], [-2.28, 1.26, 30.84], [-1.49, 8.48, 30.87]], "relaxed_positions_A": [[-3.87, 5.82, 6.94], [-1.93, 3.88, 7.09], [-1.94, 3.88, 8.91], [-3.88, 3.88, 9.57], [-1.94, 5.82, 9.57], [-3.88, 5.82, 10.23], [-3.88, 5.82, 12.05], [-1.94, 3.88, 12.16], [-3.88, 5.82, 14.65], [-1.94, 3.88, 14.76], [-1.94, 3.88, 16.59], [-3.88, 3.88, 17.25], [-1.94, 5.82, 17.25], [-3.88, 5.82, 17.92], [-3.88, 5.82, 19.75], [-1.94, 3.88, 19.85], [-3.88, 5.82, 22.34], [-1.94, 3.88, 22.45], [-1.93, 3.88, 24.27], [-3.87, 3.88, 24.91], [-1.94, 5.81, 24.94], [-3.9, 5.81, 25.6], [-3.88, 5.81, 27.4], [-1.99, 3.95, 27.5], [-3.87, 9.7, 6.94], [-1.93, 7.75, 7.09], [-1.94, 7.76, 8.91], [-3.88, 7.76, 9.57], [-1.94, 9.7, 9.57], [-3.88, 9.69, 10.23], [-3.88, 9.69, 12.05], [-1.94, 7.75, 12.16], [-3.88, 9.69, 14.65], [-1.94, 7.75, 14.76], [-1.94, 7.75, 16.59], [-3.88, 7.75, 17.25], [-1.94, 9.69, 17.25], [-3.88, 9.69, 17.92], [-3.88, 9.69, 19.75], [-1.94, 7.75, 19.85], [-3.88, 9.69, 22.34], [-1.94, 7.75, 22.45], [-1.94, 7.75, 24.27], [-3.89, 7.75, 24.94], [-1.95, 9.7, 24.9], [-3.87, 9.72, 25.58], [-3.87, 9.69, 27.37], [-1.95, 7.74, 27.52], [0.01, 1.94, 6.94], [-5.81, 3.88, 7.09], [-5.81, 3.88, 8.91], [-0.0, 0.0, 9.57], [-5.82, 5.82, 9.57], [-0.0, 1.94, 10.23], [0.0, 1.94, 12.05], [-5.82, 3.88, 12.16], [0.0, 1.94, 14.65], [-5.82, 3.88, 14.76], [-5.82, 3.88, 16.59], [0.0, 0.0, 17.25], [-5.82, 5.82, 17.25], [0.0, 1.94, 17.92], [0.0, 1.94, 19.75], [-5.82, 3.88, 19.85], [0.0, 1.94, 22.34], [-5.82, 3.88, 22.45], [-5.82, 3.88, 24.27], [-0.0, 0.03, 24.93], [-5.84, 5.82, 24.96], [-0.0, 1.92, 25.65], [-0.03, 1.88, 27.53], [-5.81, 3.76, 27.68], [0.01, 5.82, 6.94], [-5.81, 7.75, 7.09], [-5.81, 7.76, 8.91], [-0.0, 3.88, 9.57], [1.93, 5.82, 9.57], [-0.0, 5.82, 10.23], [0.0, 5.82, 12.05], [1.94, 3.88, 12.16], [0.0, 5.82, 14.65], [1.94, 3.88, 14.76], [1.94, 3.88, 16.59], [0.0, 3.88, 17.25], [1.94, 5.82, 17.25], [0.0, 5.82, 17.92], [0.0, 5.82, 19.75], [1.94, 3.88, 19.85], [0.0, 5.82, 22.34], [1.94, 3.88, 22.45], [1.93, 3.88, 24.27], [0.0, 3.86, 24.98], [1.94, 5.82, 24.9], [0.01, 5.82, 25.59], [0.01, 5.85, 27.39], [-5.7, 7.86, 27.51], [-3.87, 1.94, 6.94], [1.94, 7.75, 7.09], [1.94, 7.76, 8.91], [-0.0, 7.76, 9.57], [-1.94, 1.94, 9.57], [-3.88, 1.94, 10.23], [0.0, 9.69, 12.05], [1.94, 7.75, 12.16], [0.0, 9.69, 14.65], [1.94, 7.75, 14.76], [1.94, 7.75, 16.59], [0.0, 7.75, 17.25], [-1.94, 1.94, 17.25], [0.0, 9.69, 17.92], [0.0, 9.69, 19.75], [1.94, 7.75, 19.85], [0.0, 9.69, 22.34], [1.94, 7.75, 22.45], [1.94, 7.76, 24.27], [-0.0, 7.76, 24.91], [-1.92, 1.94, 24.97], [-3.88, 1.94, 25.58], [-0.03, 9.69, 27.38], [1.84, 7.78, 27.68], [-2.51, 6.37, 53.45], [-5.41, 5.41, 52.67], [1.37, 4.44, 50.38], [-5.41, 5.4, 49.63], [-4.45, 7.35, 47.03], [0.4, 2.5, 46.31], [-4.44, 7.35, 43.97], [0.4, 2.5, 43.25], [-2.51, 6.38, 40.69], [-5.41, 5.41, 39.97], [1.37, 4.44, 37.62], [-5.41, 5.41, 36.9], [-4.39, 7.27, 34.36], [0.46, 2.67, 33.65], [-4.26, 7.13, 31.4], [0.19, 2.44, 29.72], [-4.45, 2.49, 53.45], [-3.48, 9.29, 52.67], [-0.56, 0.56, 50.38], [-3.47, 9.28, 49.63], [-6.38, 3.47, 47.03], [2.34, 6.38, 46.31], [-6.38, 3.47, 43.97], [2.34, 6.38, 43.25], [-4.45, 2.5, 40.69], [-3.47, 9.29, 39.97], [-0.57, 0.57, 37.62], [-3.47, 9.28, 36.9], [-6.48, 3.6, 34.35], [2.36, 6.18, 33.54], [-6.51, 3.73, 30.88], [2.03, 5.78, 30.6], [1.37, 4.43, 53.45], [-1.54, 3.47, 52.67], [-2.5, 6.38, 50.38], [-1.53, 3.47, 49.63], [-0.57, 5.41, 47.03], [-3.47, 4.44, 46.31], [-0.57, 5.41, 43.97], [-3.47, 4.44, 43.25], [1.37, 4.44, 40.69], [-1.53, 3.47, 39.97], [-2.5, 6.38, 37.62], [-1.53, 3.47, 36.9], [-0.59, 5.39, 34.4], [-3.52, 4.2, 33.59], [-0.77, 5.62, 31.52], [-3.49, 4.47, 30.57], [-0.57, 0.55, 53.45], [0.4, 7.35, 52.67], [-4.44, 2.5, 50.38], [0.41, 7.34, 49.63], [-2.51, 1.53, 47.03], [-1.53, 8.32, 46.31], [-2.5, 1.53, 43.97], [-1.53, 8.32, 43.25], [-0.57, 0.56, 40.69], [0.4, 7.35, 39.97], [-4.44, 2.5, 37.62], [0.4, 7.35, 36.9], [-2.32, 1.48, 34.31], [-1.46, 8.58, 33.64], [-2.28, 1.21, 30.95], [-1.43, 8.52, 30.77]], "largest_force_eV_per_A": 0.015}, "run_times": ["structure search with the learned potential PET-MAD and D3 (184 atoms): 222 s on 16 vCPUs (AMD EPYC).", "r²SCAN+rVV10 potentials and edges of a bulk crystal in our DFT code, 2 runs (4 to 8 atoms): 7 to 14 s each on 16 vCPUs (AMD EPYC).", "HSE06 band edges of a bulk crystal in our DFT code, 2 runs (4 to 8 atoms): 4 to 8 s each on 16 vCPUs (AMD EPYC).", "r²SCAN+rVV10 relaxation of a slab in our DFT code, 3 runs (64 to 184 atoms): 21 to 1,352 s each on 16 vCPUs (AMD EPYC, Intel Xeon).", "r²SCAN+rVV10 single point of a slab in our DFT code (184 atoms): 522 s on 60 vCPUs (AMD EPYC).", "r²SCAN+rVV10 single point of a slab in our DFT code, 2 runs (64 to 120 atoms): 32 to 148 s each on 16 vCPUs (AMD EPYC)."]}